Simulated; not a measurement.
{"formula": "Ca2Ru2O7", "space_group": "Ima2", "property": "magnetic ground state among collinear orders", "method": {"name": "r²SCAN", "program": "dft", "known_error": "On insulators without a U in our tests, it told rightly whether a magnet has a net moment or is an antiferromagnet in 124 of 135, missed measured ordered moments by 0.4 μB on average, and gave an order to 9 of 22 that really have none."}, "notes": ["The moments are spins alone, and a site's is that within a sphere whose radius is about 0.4 of its atom's shortest bond. That holds only a third to three quarters of a 4d or 5d ion's spin.", "A label such as Ru1 counts that element's sites, in the structure's order."], "caution": "Some of these results are doubtful; see the notes after them.", "structure": {"cell": {"a": 10.086, "b": 7.385, "c": 7.158}, "sites": [["Ca", "4a", 0, 0, 0], ["Ca", "4b", 0.25, 0.2317, 0.2524], ["Ru", "4a", 0, 0, 0.5037], ["Ru", "4b", 0.25, 0.7498, 0.7536], ["O", "4b", 0.25, 0.6631, 0.5013], ["O", "8c", 0.0949, 0.229, 0.5], ["O", "8c", 0.1173, 0.57, 0.2031], ["O", "8c", 0.1186, 0.5609, 0.7931]], "relaxed_in": "r²SCAN", "starting_structure": "a guess, made by putting other elements into another crystal's structure, and relaxing or resizing it with learned potentials"}, "values": {"magnetic_order": "antiferromagnetic", "kind_of_order_is_decided_in_this_method": true, "net_moment_μB_per_formula_unit": 0.0, "site_moments_μB": {"Ru1": [1.49, -1.49], "Ru2": [1.36, -1.36], "O1": [0.03, -0.03], "O2": [0.17, -0.17], "O4": [0.13, -0.13]}, "list_of_orders": [{"order": "the ground state's order (spins opposed in 3/5 of the Ru–Ru pairs at 3.59 Å, none at 5.04 Å and all at 5.13 Å)", "energy_meV_per_magnetic_atom": -178}, {"order": "spins opposed in 3/5 of the Ru–Ru pairs at 3.59 Å, all at 5.04 Å and none at 5.13 Å", "energy_meV_per_magnetic_atom": -176}, {"order": "spins opposed in 3/5 of the Ru–Ru pairs at 3.59 Å, all at 5.04 Å and all at 5.13 Å", "energy_meV_per_magnetic_atom": -173}, {"order": "spins opposed in 7/10 of the Ru–Ru pairs at 3.59 Å, half at 5.04 Å and half at 5.13 Å", "energy_meV_per_magnetic_atom": -170}, {"order": "parallel spins (0.6 to 1.4 μB on Ru)", "energy_meV_per_magnetic_atom": 0}]}, "ground_state": {"method": "r²SCAN", "program": "dft", "energy_above_hull_meV_per_atom": 0}, "notes_on_the_results": {"notes": ["By their coarse meshes of k-points, the list's energies can be several meV off.", "The crystal's relaxation began in space group Imma with 22 atoms in the primitive cell, and didn't keep that symmetry.", "Spins are opposed in all of the Ru2–Ru2 pairs at 3.58 Å and in half of the Ru1–Ru2 pairs at 3.60 Å. The spins form (001) layers 1.8 Å apart, two up and two down. The pairs that O bridges at over 140° are Ru–O–Ru at 3.58 Å (141°), all opposed.", "This is the lowest state found from 12 collinear starts. The list's distances and energies, per Ru, are from rougher runs with fewer k-points, on the structure relaxed from parallel spins. With the two compared states relaxed and with the full k-points, this state lies 34 meV per Ru below the state that parallel spins led to. The list leaves out further states, from −165 up. In the list, the states at −173 and 0 are metals.", "Without a U, the gap in r²SCAN of a compound with moments on an open d shell can be several times too narrow.", "The ground state leaves out spin–orbit coupling, which is strong on Ru, and can change or remove the moments, and with them the order and any gap."]}}